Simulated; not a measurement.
{"material": "Pnma SrSnO₃(001) on F-43m YPtSb(110)", "family": "junctions of semiconductors and insulators", "design": {"substrate": "YPtSb", "film": "SrSnO3", "fit": 1}, "method": "One abrupt interface between two stoichiometric slabs in vacuum, at 0 K, with the film strained to the substrate. Indices are on the axes of each space group's standard setting. Each crystal was relaxed beforehand in r²SCAN+rVV10 in VASP. The learned potential PET-MAD ranked its faces and endings, and with D3 chose the arrangement, and but for magnetic metals and some other magnets set the film's thinning and inner displacements and each slab's far face, which DFT holds as they are. r²SCAN+rVV10 in our DFT code (PAW, 480 eV, dipole correction) relaxed up to 6 Å on each side of the interface, and the same atoms of each slab alone, for up to three pairs of endings. The values are those of the pair with the highest work of separation less the cost of its two cuts, which is the potential's less what the bare slabs gain in DFT. That pair's bare film is then compared, by its shape, with a table, made once beforehand, of the substrates that this library's calculations relaxed for the same cut of its face. Here the most like of them lies clearly above the lowest in a cell that tiles this one, of those with no more paired anions. So the film is also started from that lowest slab, strained to fit, and relaxed and run in the same way as the search's. It ends 0.15 J/m² lower, so the work of separation, the film's bare levels and the dipole are that film's. The field that carries the film's band edges to the interface in the joined cell is still fitted with the search's own film. Band edges are those of the unstrained bulk crystals in HSE06, plus any spin–orbit shift, lined up by the atoms' potentials in each slab's middle, and followed to the interface along any field there. The spin–orbit shifts of YPtSb and SrSnO₃ are from r²SCAN in VASP.", "check_against_measurements": {"summary": "The valence offsets were compared with published measurements on 103 pairs, whatever face was measured, and the conduction offsets on 40, many of them derived from measured gaps. They were 0.91 and 0.93 eV off (root mean square). Half of the valence offsets were within 0.38 eV, but 19 missed by over 1 eV, and the worst by 3.9 eV. Sorted afterwards, those with a face that is said to be made neutral by a partly filled plane, or with a warning of a field, did no better than predicting no change, and those with a gap of over 6 eV were about 1.2 eV off. The work and the dipole are unchecked. About a fifth of the library was added after this comparison: most of its magnets, ordered alloys and semimetals, every crystal of over 24 atoms, and those with Pr, Nd or a noble gas.", "properties": {"valence offset": {"bar": "missed, with a mean error in a change of 0.92 eV, against a bar of 0.35 and 1.76 for predicting no change", "least_change_taken_as_resolved": "0.95 eV"}, "conduction offset": {"bar": "missed, with a mean error in a change of 0.70 eV, against a bar of 0.35 and 1.42 for predicting no change", "least_change_taken_as_resolved": "0.95 eV"}}}, "known_limit": "Our DFT code often warns that a k-mesh, which is shifted off Γ, lacks the crystal's symmetry. For 107 bulk crystals with that warning, the HSE06 gaps were within 0.1 eV of VASP's. Its effect on the slabs is untested.", "warnings": ["Nothing tests how far the two crystals would react in time, or whether this interface could be grown. Other faces, endings or oxygen contents can give very different values."], "caution": "Some of these results are doubtful; see the notes after them.", "substrate": {"formula": "YPtSb", "space_group": "F-43m", "lattice_lengths_A": [6.566, 6.566, 6.566], "face": "(110)", "cells_in_the_ending": 1, "outer_planes_before_relaxing": "YPtSb, YPtSb at 2.3 Å", "on_the_relaxed_bare_face": "each element's outermost atom lies at a depth of 0.0 Å for Sb, 0.1 Å for Y and 0.3 Å for Pt", "hse06_gap_eV": 0.64, "r2scan_rvv10_gap_without_spin_orbit_coupling_eV": 0.53, "spin_orbit_coupling_included": true, "bare_ionisation_energy_eV": 3.62, "bare_electron_affinity_eV": 2.98}, "film": {"formula": "SrSnO3", "space_group": "Pnma", "lattice_lengths_A": [5.719, 8.081, 5.718], "face": "(001)", "cells_in_the_ending": 1, "outer_planes_before_relaxing": "O, O at 0.4 Å, O at 1.2 Å, Sr₂Sn₂ at 1.6 Å (the cut goes through a plane of O₂, and leaves it partly filled, with O)", "on_the_relaxed_bare_face": "each element's outermost atom lies at a depth of 0.0 Å for O, 0.7 Å for Sr and 1.1 Å for Sn", "note": "The lattice lengths are the unstrained crystal's, and the bare levels the strained film's.", "hse06_gap_eV": 3.57, "r2scan_rvv10_gap_without_spin_orbit_coupling_eV": 2.65, "spin_orbit_coupling_included": true, "bare_ionisation_energy_eV": 7.51, "bare_electron_affinity_eV": 3.93}, "fit": "2 cells of SrSnO₃(001) on 3 of YPtSb(110), with [010] along [1-1-2], in 91.4 Å² and 230 atoms; the film is strained by −0.5% and −0.6% in the plane and +0.4% along its normal", "values": {"valence_offset_eV": null, "conduction_offset_eV": null, "work_of_separation_J_per_m2": 1.89, "shortest_distance_across_A": 2.05, "interface_dipole_eV": null, "alignment": null}, "standard_errors": {"valence_offset_eV": null, "conduction_offset_eV": null, "interface_dipole_eV": null}, "definitions": {"valence_offset_eV": "The film's valence edge less the substrate's.", "conduction_offset_eV": "The film's conduction edge less the substrate's.", "work_of_separation_J_per_m2": "The energy to part the interface into two relaxed slabs, with the film still strained.", "shortest_distance_across_A": "The shortest distance between an atom of the substrate and one of the film.", "interface_dipole_eV": "How far joining raises the film's levels against the substrate's, from where a common vacuum level puts them.", "standard_errors": "Rough allowances for tied endings, a field in a slab, charge in r²SCAN's bands or a semimetal's gap on the k-mesh. They aren't statistical, and leave out the method's own error."}, "search": ["the learned potential PET-MAD, with D3's dispersion, relaxed 48 placings of 2 pairs of endings, and has a work of separation of 2.22 J/m² for this one, against its own bare slabs", "YPtSb ends, before relaxing and in one cell of its face, in YPtSb, YPtSb at 2.3 Å", "SrSnO₃ ends, before relaxing and in one cell of its face, in O, O at 0.4 Å, O at 1.2 Å, Sr₂Sn₂ at 1.6 Å (the cut goes through a plane of O₂, and leaves it partly filled, with O)"], "other_endings": null, "bonding": "shortest distance across 2.05 Å (O–Sb, the film's atom first); contacts within 1.17 times their covalent radii and 0.7 Å of both atoms' shortest: O–Sb 1.1 per nm² at 2.05 Å, O–Y 7.7 per nm² at 2.10–2.53 Å, Sn–Pt 2.2 per nm² at 2.85–2.91 Å, Sn–Sb 1.1 per nm² at 3.25 Å, Sr–Pt 2.2 per nm² at 3.35–3.61 Å, Sr–Sb 2.2 per nm² at 3.59–3.75 Å", "structure": {"cell_A": [[4.643, 6.566, 0.0], [-9.285, 6.566, 0.0], [0.0, 0.0, 56.0]], "symbols": "Y Pt Sb Y Pt Sb Y Pt Sb Y Pt Sb Y Pt Sb Y Pt Sb Y Pt Sb Y Pt Sb Y Pt Sb Y Pt Sb Y Pt Sb Y Pt Sb Y Pt Sb Y Pt Sb Y Pt Sb Y Pt Sb Y Pt Sb Y Pt Sb Y Pt Sb Y Pt Sb Y Pt Sb Y Pt Sb Y Pt Sb Y Pt Sb Y Pt Sb Y Pt Sb Y Pt Sb Y Pt Sb Y Pt Sb Y Pt Sb O O O Sr Sn Sn Sr O O O O O O Sr Sn Sn Sr O O O O O O Sr Sn Sn Sr O O O O O O Sr Sn Sn Sr O O O O O O Sr Sn Sn Sr O O O O O O Sr Sn Sn Sr O O O O O O Sr Sn Sn Sr O O O O O O Sr Sn Sn Sr O O O O O O Sr Sn Sn Sr O O O O O O Sr Sn Sn Sr O O O O O O Sr Sn Sn Sr O O O O O O Sr Sn Sn Sr O O O O O O Sr Sn Sn Sr O O O O O O Sr Sn Sn Sr O O O", "substrate_atoms": 90, "positions_from_the_learned_potential_A": [[-2.32, 9.84, 6.98], [-4.64, 11.52, 7.17], [-2.32, 6.56, 6.88], [-4.64, 6.59, 9.3], [-2.32, 8.24, 9.28], [-4.64, 9.83, 9.31], [-2.32, 9.85, 11.62], [-4.64, 11.49, 11.62], [-2.32, 6.57, 11.62], [-4.64, 13.13, 13.94], [-2.32, 8.21, 13.94], [-4.64, 9.85, 13.94], [-2.32, 9.85, 16.26], [-4.64, 11.49, 16.26], [-2.32, 6.57, 16.26], [-4.64, 6.57, 18.58], [-2.32, 8.21, 18.58], [-4.64, 9.85, 18.58], [-2.32, 9.85, 20.9], [-4.64, 11.49, 20.9], [-6.96, 6.57, 20.9], [-4.64, 6.57, 23.22], [-2.32, 8.21, 23.22], [-4.64, 9.85, 23.22], [-2.42, 9.79, 25.59], [-4.63, 11.53, 25.5], [-2.36, 6.56, 25.69], [-5.01, 6.37, 28.11], [-2.51, 8.16, 27.94], [-4.77, 9.83, 27.89], [-6.96, 9.84, 6.98], [0.0, 4.96, 7.17], [-6.96, 6.56, 6.88], [0.0, 0.02, 9.3], [-6.97, 8.24, 9.28], [-0.0, 3.27, 9.31], [2.32, 3.28, 11.62], [0.0, 4.92, 11.62], [-6.96, 6.57, 11.62], [-0.0, 6.57, 13.94], [-6.96, 8.21, 13.94], [0.0, 3.28, 13.94], [-6.96, 9.85, 16.26], [-0.0, 4.92, 16.26], [-6.96, 6.57, 16.26], [0.0, 0.0, 18.58], [-6.96, 8.21, 18.58], [0.0, 3.28, 18.58], [-6.96, 9.85, 20.9], [-0.0, 4.92, 20.9], [2.32, 6.57, 20.9], [0.0, 0.0, 23.22], [-6.96, 8.21, 23.22], [-0.0, 3.28, 23.22], [2.31, 3.45, 25.37], [-0.01, 5.03, 25.6], [-6.93, 6.53, 25.43], [-8.95, 6.48, 27.94], [-6.94, 8.39, 27.41], [0.16, 3.29, 27.84], [-2.32, 3.27, 6.98], [-4.64, 4.96, 7.17], [2.32, 6.56, 6.88], [0.0, 6.59, 9.3], [-2.32, 1.68, 9.28], [-0.0, 9.83, 9.31], [-2.32, 3.28, 11.62], [-4.64, 4.92, 11.62], [2.32, 6.57, 11.62], [-4.64, 6.57, 13.94], [2.32, 8.21, 13.94], [-0.0, 9.85, 13.94], [-2.32, 3.28, 16.26], [-4.64, 4.92, 16.26], [2.32, 6.57, 16.26], [-0.0, 6.57, 18.58], [-2.32, 1.64, 18.58], [-0.0, 9.85, 18.58], [-2.32, 3.28, 20.9], [-4.64, 4.92, 20.9], [-2.32, 6.57, 20.9], [-0.0, 6.57, 23.22], [2.32, 8.21, 23.22], [-4.64, 3.28, 23.22], [-2.27, 3.35, 25.54], [-4.69, 4.85, 25.64], [2.37, 6.67, 25.61], [0.2, 6.45, 28.07], [-2.28, 1.93, 27.89], [-0.1, 9.57, 27.71], [-2.41, 7.28, 49.12], [-3.15, 2.58, 49.02], [-0.59, 3.45, 48.38], [-0.48, 8.25, 48.02], [0.88, 4.78, 47.93], [-1.75, 1.82, 47.89], [-2.71, 4.97, 48.23], [-2.72, 9.82, 47.68], [-4.8, 4.24, 46.9], [-3.06, 6.97, 46.44], [-2.47, 2.49, 46.14], [-0.54, 5.62, 46.61], [-0.49, 8.24, 45.5], [-5.07, 6.6, 45.06], [-1.65, 6.59, 45.09], [-3.99, 3.34, 45.1], [1.72, 6.69, 45.07], [-2.78, 4.93, 44.67], [-5.45, 4.02, 43.84], [-2.8, 7.76, 43.83], [-3.13, 2.38, 43.46], [-0.48, 6.12, 43.47], [-0.55, 3.36, 42.61], [-0.61, 8.33, 42.24], [0.67, 4.96, 42.22], [-1.65, 1.68, 42.22], [-2.69, 4.88, 42.19], [-2.75, 9.84, 41.82], [-4.82, 4.27, 40.97], [-2.83, 7.09, 40.96], [-2.5, 2.62, 40.59], [-0.5, 5.45, 40.59], [-0.43, 8.2, 39.73], [-5.01, 6.52, 39.37], [-1.65, 6.6, 39.34], [-3.97, 3.32, 39.34], [1.71, 6.69, 39.32], [-2.87, 5.0, 38.95], [-5.45, 4.02, 38.09], [-2.8, 7.76, 38.09], [-3.13, 2.38, 37.72], [-0.48, 6.12, 37.72], [-0.55, 3.36, 36.86], [-0.61, 8.33, 36.5], [0.67, 4.96, 36.47], [-1.65, 1.68, 36.47], [-2.69, 4.88, 36.45], [-2.75, 9.84, 36.08], [-4.82, 4.27, 35.22], [-2.83, 7.09, 35.22], [-2.57, 2.49, 34.82], [-0.48, 5.51, 34.91], [-0.67, 8.38, 33.82], [-5.05, 6.57, 33.56], [-1.65, 6.58, 33.65], [-3.96, 3.34, 33.61], [1.73, 6.66, 33.63], [-2.66, 4.86, 33.33], [-5.17, 4.36, 32.26], [-2.85, 7.41, 32.15], [-3.18, 2.35, 31.9], [-0.25, 6.11, 32.25], [-0.62, 3.3, 31.21], [-0.66, 8.24, 30.98], [0.46, 4.94, 30.75], [-1.7, 1.62, 30.59], [-2.87, 4.88, 30.88], [-2.71, 9.97, 31.05], [-4.78, 4.3, 29.31], [-1.06, 5.99, 29.69], [2.23, 4.0, 49.12], [-7.79, 5.86, 49.02], [-5.23, 6.74, 48.38], [-5.12, 11.54, 48.02], [-3.76, 8.06, 47.93], [-6.39, 5.11, 47.89], [-7.35, 8.25, 48.23], [1.92, 6.54, 47.68], [-0.15, 0.96, 46.9], [1.59, 3.69, 46.44], [-7.12, 5.77, 46.14], [-5.18, 8.9, 46.61], [-5.14, 11.53, 45.5], [-0.42, 3.32, 45.06], [-6.29, 9.87, 45.09], [-8.63, 6.62, 45.1], [-2.92, 9.97, 45.07], [-7.42, 8.21, 44.67], [-0.81, 0.73, 43.84], [1.85, 4.48, 43.83], [-7.77, 5.66, 43.46], [-5.12, 9.4, 43.47], [-5.19, 6.65, 42.61], [-5.25, 11.61, 42.24], [-3.97, 8.24, 42.22], [-6.3, 4.96, 42.22], [-7.34, 8.16, 42.19], [1.89, 6.56, 41.82], [-0.18, 0.98, 40.97], [1.81, 3.8, 40.96], [-7.14, 5.91, 40.59], [-5.15, 8.73, 40.59], [-5.07, 11.49, 39.73], [-0.37, 3.24, 39.37], [-6.29, 9.89, 39.34], [-8.62, 6.6, 39.34], [-2.93, 9.97, 39.32], [-7.52, 8.29, 38.95], [-0.81, 0.73, 38.09], [1.85, 4.48, 38.09], [-7.77, 5.66, 37.72], [-5.12, 9.4, 37.72], [-5.19, 6.65, 36.86], [-5.25, 11.61, 36.5], [-3.97, 8.24, 36.47], [-6.3, 4.96, 36.47], [-7.34, 8.16, 36.45], [1.89, 6.56, 36.08], [-0.18, 0.98, 35.22], [1.81, 3.8, 35.22], [-7.15, 5.89, 34.8], [-5.12, 8.73, 34.81], [-5.01, 11.42, 33.79], [-0.46, 3.25, 33.69], [-6.31, 9.85, 33.58], [-8.63, 6.65, 33.6], [-2.83, 9.96, 33.6], [-7.62, 8.36, 33.25], [-0.93, 0.71, 32.39], [1.94, 4.36, 32.12], [-7.56, 5.97, 31.96], [-5.22, 9.11, 31.88], [-5.04, 6.65, 30.45], [-5.17, 11.58, 31.06], [-3.82, 8.34, 30.53], [-6.3, 5.02, 30.67], [-7.42, 8.23, 30.77], [1.69, 6.42, 29.98], [-0.15, 0.54, 29.87], [-7.08, 5.86, 28.96]], "relaxed_positions_A": [[-2.32, 9.84, 6.98], [-4.64, 11.52, 7.17], [-2.32, 6.56, 6.88], [-4.64, 6.59, 9.3], [-2.32, 8.24, 9.28], [-4.64, 9.83, 9.31], [-2.32, 9.85, 11.62], [-4.64, 11.49, 11.62], [-2.32, 6.57, 11.62], [-4.64, 13.13, 13.94], [-2.32, 8.21, 13.94], [-4.64, 9.85, 13.94], [-2.32, 9.85, 16.26], [-4.64, 11.49, 16.26], [-2.32, 6.57, 16.26], [-4.64, 6.57, 18.58], [-2.32, 8.21, 18.58], [-4.64, 9.85, 18.58], [-2.32, 9.85, 20.9], [-4.64, 11.49, 20.9], [-6.96, 6.57, 20.9], [-4.64, 6.57, 23.22], [-2.32, 8.21, 23.22], [-4.64, 9.85, 23.22], [-2.43, 9.81, 25.58], [-4.64, 11.53, 25.46], [-2.4, 6.56, 25.68], [-4.95, 6.37, 28.12], [-2.46, 8.18, 27.9], [-4.76, 9.87, 27.88], [-6.96, 9.84, 6.98], [0.0, 4.96, 7.17], [-6.96, 6.56, 6.88], [0.0, 0.02, 9.3], [-6.97, 8.24, 9.28], [-0.0, 3.27, 9.31], [2.32, 3.28, 11.62], [0.0, 4.92, 11.62], [-6.96, 6.57, 11.62], [0.0, 6.57, 13.94], [-6.96, 8.21, 13.94], [0.0, 3.28, 13.94], [-6.96, 9.85, 16.26], [0.0, 4.92, 16.26], [-6.96, 6.57, 16.26], [0.0, 0.0, 18.58], [-6.96, 8.21, 18.58], [0.0, 3.28, 18.58], [-6.96, 9.85, 20.9], [0.0, 4.92, 20.9], [2.32, 6.57, 20.9], [0.0, 0.0, 23.22], [-6.96, 8.21, 23.22], [0.0, 3.28, 23.22], [2.31, 3.41, 25.41], [-0.02, 5.0, 25.58], [-6.92, 6.53, 25.45], [-8.93, 6.43, 27.93], [-6.93, 8.35, 27.44], [0.15, 3.24, 27.86], [-2.32, 3.27, 6.98], [-4.64, 4.96, 7.17], [2.32, 6.56, 6.88], [0.0, 6.59, 9.3], [-2.32, 1.68, 9.28], [-0.0, 9.83, 9.31], [-2.32, 3.28, 11.62], [-4.64, 4.92, 11.62], [2.32, 6.57, 11.62], [-4.64, 6.57, 13.94], [2.32, 8.21, 13.94], [0.0, 9.85, 13.94], [-2.32, 3.28, 16.26], [-4.64, 4.92, 16.26], [2.32, 6.57, 16.26], [0.0, 6.57, 18.58], [-2.32, 1.64, 18.58], [0.0, 9.85, 18.58], [-2.32, 3.28, 20.9], [-4.64, 4.92, 20.9], [-2.32, 6.57, 20.9], [0.0, 6.57, 23.22], [2.32, 8.21, 23.22], [-4.64, 3.28, 23.22], [-2.28, 3.33, 25.56], [-4.69, 4.84, 25.62], [2.37, 6.66, 25.62], [0.05, 6.47, 28.04], [-2.33, 1.89, 27.88], [-0.12, 9.6, 27.72], [-2.39, 7.25, 49.12], [-3.12, 2.55, 49.02], [-0.56, 3.43, 48.37], [-0.45, 8.23, 48.02], [0.9, 4.76, 47.93], [-1.73, 1.8, 47.89], [-2.68, 4.94, 48.23], [-2.7, 9.8, 47.68], [-4.77, 4.22, 46.9], [-3.03, 6.95, 46.43], [-2.45, 2.47, 46.14], [-0.52, 5.59, 46.61], [-0.47, 8.22, 45.49], [-5.04, 6.57, 45.06], [-1.63, 6.57, 45.09], [-3.96, 3.32, 45.1], [1.75, 6.66, 45.07], [-2.76, 4.9, 44.67], [-5.43, 3.99, 43.84], [-2.77, 7.74, 43.83], [-3.11, 2.35, 43.46], [-0.45, 6.1, 43.47], [-0.53, 3.34, 42.6], [-0.59, 8.3, 42.24], [0.69, 4.94, 42.21], [-1.63, 1.66, 42.21], [-2.67, 4.86, 42.19], [-2.73, 9.82, 41.82], [-4.8, 4.24, 40.97], [-2.81, 7.06, 40.96], [-2.47, 2.6, 40.59], [-0.48, 5.42, 40.59], [-0.41, 8.18, 39.73], [-4.99, 6.5, 39.37], [-1.63, 6.58, 39.34], [-3.95, 3.3, 39.34], [1.73, 6.66, 39.32], [-2.85, 4.98, 38.95], [-5.43, 3.99, 38.09], [-2.77, 7.74, 38.09], [-3.11, 2.35, 37.72], [-0.45, 6.1, 37.72], [-0.53, 3.34, 36.86], [-0.59, 8.3, 36.5], [0.69, 4.94, 36.47], [-1.63, 1.66, 36.47], [-2.67, 4.86, 36.45], [-2.73, 9.82, 36.08], [-4.8, 4.24, 35.22], [-2.81, 7.06, 35.22], [-2.51, 2.54, 34.85], [-0.51, 5.44, 34.94], [-0.53, 8.27, 33.93], [-5.03, 6.56, 33.43], [-1.62, 6.55, 33.65], [-3.94, 3.3, 33.62], [1.75, 6.62, 33.61], [-2.75, 4.91, 33.28], [-5.25, 4.15, 32.28], [-2.72, 7.55, 32.23], [-3.12, 2.32, 31.95], [-0.23, 6.0, 32.27], [-0.6, 3.25, 31.21], [-0.57, 8.16, 30.97], [0.51, 4.9, 30.7], [-1.66, 1.56, 30.63], [-2.83, 4.78, 30.82], [-2.89, 10.07, 30.97], [-4.78, 4.31, 29.33], [-1.05, 5.92, 29.74], [2.26, 3.97, 49.12], [-7.77, 5.83, 49.02], [-5.21, 6.71, 48.37], [-5.1, 11.51, 48.02], [-3.74, 8.04, 47.93], [-6.37, 5.08, 47.89], [-7.33, 8.23, 48.23], [1.95, 6.52, 47.68], [-0.13, 0.93, 46.9], [1.61, 3.66, 46.43], [-7.09, 5.75, 46.14], [-5.16, 8.88, 46.61], [-5.11, 11.5, 45.49], [-0.4, 3.29, 45.06], [-6.27, 9.85, 45.09], [-8.61, 6.6, 45.1], [-2.9, 9.95, 45.07], [-7.4, 8.18, 44.67], [-0.78, 0.71, 43.84], [1.87, 4.45, 43.83], [-7.75, 5.64, 43.46], [-5.1, 9.38, 43.47], [-5.17, 6.62, 42.6], [-5.23, 11.59, 42.24], [-3.95, 8.22, 42.21], [-6.27, 4.94, 42.21], [-7.31, 8.14, 42.19], [1.91, 6.54, 41.82], [-0.15, 0.96, 40.97], [1.84, 3.78, 40.96], [-7.12, 5.88, 40.59], [-5.12, 8.7, 40.59], [-5.05, 11.46, 39.73], [-0.35, 3.21, 39.37], [-6.27, 9.86, 39.34], [-8.59, 6.58, 39.34], [-2.91, 9.95, 39.32], [-7.49, 8.26, 38.95], [-0.78, 0.71, 38.09], [1.87, 4.45, 38.09], [-7.75, 5.64, 37.72], [-5.1, 9.38, 37.72], [-5.17, 6.62, 36.86], [-5.23, 11.59, 36.5], [-3.95, 8.22, 36.47], [-6.27, 4.94, 36.47], [-7.31, 8.14, 36.45], [1.91, 6.54, 36.08], [-0.15, 0.96, 35.22], [1.84, 3.78, 35.22], [-7.11, 5.9, 34.84], [-5.13, 8.68, 34.83], [-4.95, 11.37, 33.83], [-0.42, 3.23, 33.65], [-6.27, 9.81, 33.57], [-8.6, 6.62, 33.61], [-2.79, 9.88, 33.55], [-7.62, 8.36, 33.26], [-0.89, 0.66, 32.41], [2.0, 4.37, 32.12], [-7.5, 5.98, 32.0], [-5.19, 9.03, 31.92], [-4.96, 6.54, 30.64], [-5.08, 11.5, 31.06], [-3.74, 8.27, 30.51], [-6.29, 4.99, 30.66], [-7.39, 8.18, 30.76], [1.59, 6.61, 30.04], [-0.15, 0.48, 29.87], [-7.02, 5.97, 29.0]], "largest_force_eV_per_A": 0.065}, "notes_on_the_results": {"warnings": ["SrSnO₃'s bare levels, and so the dipole, are those of its partly filled plane, and may be far from a real surface's. So may the line-up, where the crystals hardly bond.", "The joined cell has rearranged, moving an atom of O in SrSnO₃ by 3.3 Å, and another search could end elsewhere.", "Alone, the slab of SrSnO₃ has rearranged, moving an atom of O by 2.8 Å. Its bare levels are that slab's, and the work is measured against it.", "The joined cell is the search's own, and wasn't started again from the lower bare film, so it may not be the lowest. A lower one would have a higher work, and could have another line-up and dipole.", "The comparison with measurements had each search's own bare slabs and joined cell, so it doesn't test a work that is found this way."], "why_null": "Values of valence_offset_eV, conduction_offset_eV, interface_dipole_eV, alignment and other_endings that aren't known to be sound are left out."}, "run_times": ["structure search with the learned potential PET-MAD and D3 (230 atoms): 923 s on 16 vCPUs (AMD EPYC).", "r²SCAN+rVV10 potentials and edges of a bulk crystal in our DFT code, 2 runs (3 to 20 atoms): 6 to 15 s each on 16 vCPUs (AMD EPYC).", "HSE06 band edges of a bulk crystal in our DFT code (3 atoms): 9 s on 16 vCPUs (AMD EPYC).", "HSE06 band edges of a bulk crystal in our DFT code (20 atoms): 12 s on 60 vCPUs (AMD EPYC).", "r²SCAN+rVV10 relaxation of a slab in our DFT code, 5 runs (90 to 230 atoms): 110 to 1,777 s each on 16 vCPUs (AMD EPYC, Intel Xeon).", "r²SCAN+rVV10 single point of a slab in our DFT code, 5 runs (90 to 230 atoms): 106 to 606 s each on 16 vCPUs (AMD EPYC, Intel Xeon).", "r²SCAN+rVV10 relaxation of the film that starts from the table's slab in our DFT code (140 atoms): 225 s on 16 vCPUs (Intel Xeon).", "r²SCAN+rVV10 single point of the film that starts from the table's slab in our DFT code (140 atoms): 177 s on 16 vCPUs (Intel Xeon).", "HSE06 band edges of YPtSb, at listed points and over the zone, in our DFT code (3 atoms): 12 s on 16 vCPUs (Intel Xeon).", "HSE06 band edges of SrSnO₃, at listed points and over the zone, in our DFT code (20 atoms): 17 s on 16 vCPUs (AMD EPYC)."]}